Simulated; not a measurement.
{"series": "On bare monoclinic HfO₂(-111), a reagent hands one Cl to one Hf atom, while the rest of it bonds to an O atom", "what_changes": "the reagent", "about": "These values are gathered from the members' own records, and the series may have further members that aren't given here. A pair of members is compared in the methods that have both. The methods disagree on it if two put it in opposite orders, each by more than any stated margin, and it's otherwise too close to tell if one is within that margin. Signs are counted likewise. A percentage is null where the mean size is within the margin. Agreement between methods doesn't show that they're right.", "quantities": [{"quantity": "the barrier from the lowest earlier minimum on the surface to the saddle, in eV", "methods_and_checks": ["A model of a step in thermal atomic layer etching. Materials and reagents are varied systematically, so this pair needn't be a known or workable etch. A star marks what is bound to the surface. Each gas is the one written molecule, though some would condense or form dimers, as those of Al and Ga do strongly. Plane-wave PAW DFT on slabs in the DFT code, with no zero-point terms. A learned potential proposed the structures, r²SCAN+rVV10 converged them, and any other method is a single point on those. This sort of step hasn't been checked against measurements on surfaces. RPBE has no dispersion term, so can put a state that dispersion binds, as it does a large adsorbed molecule, far too high. The methods' agreement is therefore also counted without it. A search with twice the effort and another seed led DFT to a highest saddle or a product over 0.1 eV lower in 8 of 28 repeated cases (by up to 1.19 eV), and to another sort of outcome in 3. On bare oxides alone, it found a lower one in 4 of 7. Products in which the halogen has also taken the site of one of the surface's O weren't sought, so the series leave out the few that turned up. "], "members": [{"member": "CCl₄", "note": "O* + CCl₄ → O–CCl₃* + Cl*. C goes to a bridging O of the same Hf atom. On its way CCl₃ is held as a cation, with a Bader charge of +0.6. The ligand lands beside the reacting atom. Its barrier is a neighbouring atom's."}, {"member": "CH₃COCl", "note": "O* + CH₃COCl → O–CO(CH₃)* + Cl*. C goes to a bridging O of the same Hf atom. A path with no barrier was found."}, {"member": "COCl₂", "note": "O* + COCl₂ → O–COCl* + Cl*. C goes to a bridging O of the same Hf atom. Its path's highest saddle is another motion's."}, {"member": "NbCl₅", "note": "O* + NbCl₅ → O–NbCl₄* + Cl*. Nb goes to a bridging O of the same Hf atom. The Nb–O bond is already made at the path's start, and its forming may have a barrier.", "r²SCAN+rVV10": 0.39, "HSE06-D3(BJ)": 0.36, "rev-vdW-DF2": 0.39, "RPBE": 0.32, "ωB97M-V": 0.4}, {"member": "PCl₃", "note": "O* + PCl₃ → O–PCl₂* + Cl*. P goes to a bridging O of the same Hf atom. The P–O bond forms before the path's start. Any barrier on the way into that adduct is unknown. The ligand lands beside the reacting atom.", "r²SCAN+rVV10": 0.05, "HSE06-D3(BJ)": 0.08, "rev-vdW-DF2": 0.04, "RPBE": 0.07, "ωB97M-V": 0.05}, {"member": "SOCl₂", "note": "O* + SOCl₂ → O–SOCl* + Cl*. S goes to a bridging O of the same Hf atom. The S–O bond is already made at the path's start, so its saddle is only a later part's, and an earlier one may lie higher. The ligand lands beside the reacting atom. Its own record lists a doubt.", "r²SCAN+rVV10": 0.07, "HSE06-D3(BJ)": 0.1, "rev-vdW-DF2": 0.09, "RPBE": 0.13, "ωB97M-V": 0.11}, {"member": "SO₂Cl₂", "note": "O* + SO₂Cl₂ → O–SO₂Cl* + Cl*. S goes to a bridging O of the same Hf atom. The ligand lands beside the reacting atom. Its own record lists a doubt. It counts from the gas bound at another site.", "r²SCAN+rVV10": 0.34, "HSE06-D3(BJ)": 0.36, "rev-vdW-DF2": 0.33, "RPBE": 0.68, "ωB97M-V": 0.46}], "agreement": {"margin": 0.03, "all methods but RPBE": {"on_each_member's_sign": {"agree": 4, "disagree": 0}, "on_each_pair's_order": {"agree": 4, "disagree": 1, "too_close_to_tell": 1}}, "all methods": {"on_each_member's_sign": {"agree": 4, "disagree": 0}, "on_each_pair's_order": {"agree": 4, "disagree": 1, "too_close_to_tell": 1}}, "HSE06-D3(BJ) against r²SCAN+rVV10": {"on_each_member's_sign": {"agree": 4, "disagree": 0}, "on_each_pair's_order": {"agree": 4, "disagree": 0, "too_close_to_tell": 2}, "mean_difference": 0.0125, "mean_absolute_difference_as_percent_of_the_mean_size": 12.9, "mean_absolute_difference_in_changes_between_members_as_percent_of_their_mean_size": 14.7}, "rev-vdW-DF2 against r²SCAN+rVV10": {"on_each_member's_sign": {"agree": 4, "disagree": 0}, "on_each_pair's_order": {"agree": 5, "disagree": 0, "too_close_to_tell": 1}, "mean_difference": 0.0, "mean_absolute_difference_as_percent_of_the_mean_size": 4.7, "mean_absolute_difference_in_changes_between_members_as_percent_of_their_mean_size": 7.8}, "ωB97M-V against r²SCAN+rVV10": {"on_each_member's_sign": {"agree": 4, "disagree": 0}, "on_each_pair's_order": {"agree": 4, "disagree": 1, "too_close_to_tell": 1}, "mean_difference": 0.0425, "mean_absolute_difference_as_percent_of_the_mean_size": 20.0, "mean_absolute_difference_in_changes_between_members_as_percent_of_their_mean_size": 30.2}, "RPBE against r²SCAN+rVV10": {"on_each_member's_sign": {"agree": 4, "disagree": 0}, "on_each_pair's_order": {"agree": 4, "disagree": 1, "too_close_to_tell": 1}, "mean_difference": 0.0875, "mean_absolute_difference_as_percent_of_the_mean_size": 57.6, "mean_absolute_difference_in_changes_between_members_as_percent_of_their_mean_size": 98.4}}}, {"quantity": "the largest rise on the whole way from the reactants to the products, any desorption included, in eV", "methods_and_checks": ["A model of a step in thermal atomic layer etching. Materials and reagents are varied systematically, so this pair needn't be a known or workable etch. A star marks what is bound to the surface. Each gas is the one written molecule, though some would condense or form dimers, as those of Al and Ga do strongly. Plane-wave PAW DFT on slabs in the DFT code, with no zero-point terms. A learned potential proposed the structures, r²SCAN+rVV10 converged them, and any other method is a single point on those. This sort of step hasn't been checked against measurements on surfaces. RPBE has no dispersion term, so can put a state that dispersion binds, as it does a large adsorbed molecule, far too high. The methods' agreement is therefore also counted without it. A search with twice the effort and another seed led DFT to a highest saddle or a product over 0.1 eV lower in 8 of 28 repeated cases (by up to 1.19 eV), and to another sort of outcome in 3. On bare oxides alone, it found a lower one in 4 of 7. Products in which the halogen has also taken the site of one of the surface's O weren't sought, so the series leave out the few that turned up. "], "members": [{"member": "CCl₄", "note": "O* + CCl₄ → O–CCl₃* + Cl*. C goes to a bridging O of the same Hf atom. On its way CCl₃ is held as a cation, with a Bader charge of +0.6. The ligand lands beside the reacting atom. Its barrier is a neighbouring atom's."}, {"member": "CH₃COCl", "note": "O* + CH₃COCl → O–CO(CH₃)* + Cl*. C goes to a bridging O of the same Hf atom. A path with no barrier was found. The rise from the adsorbed complex is unknown."}, {"member": "COCl₂", "note": "O* + COCl₂ → O–COCl* + Cl*. C goes to a bridging O of the same Hf atom. Its path's highest saddle is another motion's."}, {"member": "NbCl₅", "note": "O* + NbCl₅ → O–NbCl₄* + Cl*. Nb goes to a bridging O of the same Hf atom. The Nb–O bond is already made at the path's start, and its forming may have a barrier.", "r²SCAN+rVV10": 0.39, "HSE06-D3(BJ)": 0.36, "rev-vdW-DF2": 0.39, "RPBE": 0.32, "ωB97M-V": 0.4}, {"member": "PCl₃", "note": "O* + PCl₃ → O–PCl₂* + Cl*. P goes to a bridging O of the same Hf atom. The P–O bond forms before the path's start. Any barrier on the way into that adduct is unknown. The ligand lands beside the reacting atom.", "r²SCAN+rVV10": 0.05, "HSE06-D3(BJ)": 0.08, "rev-vdW-DF2": 0.04, "RPBE": 0.4, "ωB97M-V": 0.05}, {"member": "SOCl₂", "note": "O* + SOCl₂ → O–SOCl* + Cl*. S goes to a bridging O of the same Hf atom. The S–O bond is already made at the path's start, so its saddle is only a later part's, and an earlier one may lie higher. The ligand lands beside the reacting atom. Its own record lists a doubt.", "r²SCAN+rVV10": 0.07, "HSE06-D3(BJ)": 0.1, "rev-vdW-DF2": 0.09, "RPBE": 0.27, "ωB97M-V": 0.11}, {"member": "SO₂Cl₂", "note": "O* + SO₂Cl₂ → O–SO₂Cl* + Cl*. S goes to a bridging O of the same Hf atom. The ligand lands beside the reacting atom. Its own record lists a doubt. It counts from the gas bound at another site.", "r²SCAN+rVV10": 0.34, "HSE06-D3(BJ)": 0.36, "rev-vdW-DF2": 0.33, "RPBE": 0.94, "ωB97M-V": 0.46}], "agreement": {"margin": 0.03, "all methods but RPBE": {"on_each_member's_sign": {"agree": 4, "disagree": 0}, "on_each_pair's_order": {"agree": 4, "disagree": 1, "too_close_to_tell": 1}}, "all methods": {"on_each_member's_sign": {"agree": 4, "disagree": 0}, "on_each_pair's_order": {"agree": 3, "disagree": 3}}, "HSE06-D3(BJ) against r²SCAN+rVV10": {"on_each_member's_sign": {"agree": 4, "disagree": 0}, "on_each_pair's_order": {"agree": 4, "disagree": 0, "too_close_to_tell": 2}, "mean_difference": 0.0125, "mean_absolute_difference_as_percent_of_the_mean_size": 12.9, "mean_absolute_difference_in_changes_between_members_as_percent_of_their_mean_size": 14.7}, "rev-vdW-DF2 against r²SCAN+rVV10": {"on_each_member's_sign": {"agree": 4, "disagree": 0}, "on_each_pair's_order": {"agree": 5, "disagree": 0, "too_close_to_tell": 1}, "mean_difference": 0.0, "mean_absolute_difference_as_percent_of_the_mean_size": 4.7, "mean_absolute_difference_in_changes_between_members_as_percent_of_their_mean_size": 7.8}, "ωB97M-V against r²SCAN+rVV10": {"on_each_member's_sign": {"agree": 4, "disagree": 0}, "on_each_pair's_order": {"agree": 4, "disagree": 1, "too_close_to_tell": 1}, "mean_difference": 0.0425, "mean_absolute_difference_as_percent_of_the_mean_size": 20.0, "mean_absolute_difference_in_changes_between_members_as_percent_of_their_mean_size": 30.2}, "RPBE against r²SCAN+rVV10": {"on_each_member's_sign": {"agree": 4, "disagree": 0}, "on_each_pair's_order": {"agree": 3, "disagree": 2, "too_close_to_tell": 1}, "mean_difference": 0.27, "mean_absolute_difference_as_percent_of_the_mean_size": 143.5, "mean_absolute_difference_in_changes_between_members_as_percent_of_their_mean_size": 167.4}}}, {"quantity": "the saddle's energy from the gas, in eV", "methods_and_checks": ["A model of a step in thermal atomic layer etching. Materials and reagents are varied systematically, so this pair needn't be a known or workable etch. A star marks what is bound to the surface. Each gas is the one written molecule, though some would condense or form dimers, as those of Al and Ga do strongly. Plane-wave PAW DFT on slabs in the DFT code, with no zero-point terms. A learned potential proposed the structures, r²SCAN+rVV10 converged them, and any other method is a single point on those. This sort of step hasn't been checked against measurements on surfaces. RPBE has no dispersion term, so can put a state that dispersion binds, as it does a large adsorbed molecule, far too high. The methods' agreement is therefore also counted without it. A search with twice the effort and another seed led DFT to a highest saddle or a product over 0.1 eV lower in 8 of 28 repeated cases (by up to 1.19 eV), and to another sort of outcome in 3. On bare oxides alone, it found a lower one in 4 of 7. Products in which the halogen has also taken the site of one of the surface's O weren't sought, so the series leave out the few that turned up. "], "members": [{"member": "CCl₄", "note": "O* + CCl₄ → O–CCl₃* + Cl*. C goes to a bridging O of the same Hf atom. On its way CCl₃ is held as a cation, with a Bader charge of +0.6. The ligand lands beside the reacting atom. Its barrier is a neighbouring atom's."}, {"member": "CH₃COCl", "note": "O* + CH₃COCl → O–CO(CH₃)* + Cl*. C goes to a bridging O of the same Hf atom. A path with no barrier was found."}, {"member": "COCl₂", "note": "O* + COCl₂ → O–COCl* + Cl*. C goes to a bridging O of the same Hf atom. Its path's highest saddle is another motion's."}, {"member": "NbCl₅", "note": "O* + NbCl₅ → O–NbCl₄* + Cl*. Nb goes to a bridging O of the same Hf atom. The Nb–O bond is already made at the path's start, and its forming may have a barrier.", "r²SCAN+rVV10": -3.03, "HSE06-D3(BJ)": -3.35, "rev-vdW-DF2": -2.5, "RPBE": -0.77, "ωB97M-V": -3.27}, {"member": "PCl₃", "note": "O* + PCl₃ → O–PCl₂* + Cl*. P goes to a bridging O of the same Hf atom. The P–O bond forms before the path's start. Any barrier on the way into that adduct is unknown. The ligand lands beside the reacting atom.", "r²SCAN+rVV10": -1.07, "HSE06-D3(BJ)": -1.18, "rev-vdW-DF2": -0.85, "RPBE": 0.4, "ωB97M-V": -1.06}, {"member": "SOCl₂", "note": "O* + SOCl₂ → O–SOCl* + Cl*. S goes to a bridging O of the same Hf atom. The S–O bond is already made at the path's start, so its saddle is only a later part's, and an earlier one may lie higher. The ligand lands beside the reacting atom. Its own record lists a doubt.", "r²SCAN+rVV10": -1.24, "HSE06-D3(BJ)": -1.24, "rev-vdW-DF2": -0.94, "RPBE": 0.27, "ωB97M-V": -1.15}, {"member": "SO₂Cl₂", "note": "O* + SO₂Cl₂ → O–SO₂Cl* + Cl*. S goes to a bridging O of the same Hf atom. The ligand lands beside the reacting atom. Its own record lists a doubt.", "r²SCAN+rVV10": -0.65, "HSE06-D3(BJ)": -0.65, "rev-vdW-DF2": -0.41, "RPBE": 0.94, "ωB97M-V": -0.64}], "agreement": {"margin": 0.03, "all methods but RPBE": {"on_each_member's_sign": {"agree": 4, "disagree": 0}, "on_each_pair's_order": {"agree": 6, "disagree": 0}}, "all methods": {"on_each_member's_sign": {"agree": 1, "disagree": 3}, "on_each_pair's_order": {"agree": 6, "disagree": 0}}, "HSE06-D3(BJ) against r²SCAN+rVV10": {"on_each_member's_sign": {"agree": 4, "disagree": 0}, "on_each_pair's_order": {"agree": 6, "disagree": 0}, "mean_difference": -0.108, "mean_absolute_difference_as_percent_of_the_mean_size": 7.2, "mean_absolute_difference_in_changes_between_members_as_percent_of_their_mean_size": 14.6}, "rev-vdW-DF2 against r²SCAN+rVV10": {"on_each_member's_sign": {"agree": 4, "disagree": 0}, "on_each_pair's_order": {"agree": 6, "disagree": 0}, "mean_difference": 0.323, "mean_absolute_difference_as_percent_of_the_mean_size": 21.5, "mean_absolute_difference_in_changes_between_members_as_percent_of_their_mean_size": 13.5}, "ωB97M-V against r²SCAN+rVV10": {"on_each_member's_sign": {"agree": 4, "disagree": 0}, "on_each_pair's_order": {"agree": 6, "disagree": 0}, "mean_difference": -0.0325, "mean_absolute_difference_as_percent_of_the_mean_size": 5.8, "mean_absolute_difference_in_changes_between_members_as_percent_of_their_mean_size": 13.5}, "RPBE against r²SCAN+rVV10": {"on_each_member's_sign": {"agree": 1, "disagree": 3}, "on_each_pair's_order": {"agree": 6, "disagree": 0}, "mean_difference": 1.71, "mean_absolute_difference_as_percent_of_the_mean_size": 114.0, "mean_absolute_difference_in_changes_between_members_as_percent_of_their_mean_size": 33.5}}}, {"quantity": "the adsorption energy, in eV", "methods_and_checks": ["A model of a step in thermal atomic layer etching. Materials and reagents are varied systematically, so this pair needn't be a known or workable etch. A star marks what is bound to the surface. Each gas is the one written molecule, though some would condense or form dimers, as those of Al and Ga do strongly. Plane-wave PAW DFT on slabs in the DFT code, with no zero-point terms. A learned potential proposed the structures, r²SCAN+rVV10 converged them, and any other method is a single point on those. This sort of step hasn't been checked against measurements on surfaces. RPBE has no dispersion term, so can put a state that dispersion binds, as it does a large adsorbed molecule, far too high. The methods' agreement is therefore also counted without it. A search with twice the effort and another seed led DFT to a highest saddle or a product over 0.1 eV lower in 8 of 28 repeated cases (by up to 1.19 eV), and to another sort of outcome in 3. On bare oxides alone, it found a lower one in 4 of 7. Products in which the halogen has also taken the site of one of the surface's O weren't sought, so the series leave out the few that turned up. "], "members": [{"member": "CCl₄", "note": "O* + CCl₄ → O–CCl₃* + Cl*. The ligand lands beside the reacting atom. Its own record lists a doubt.", "r²SCAN+rVV10": -0.85, "HSE06-D3(BJ)": -0.87, "rev-vdW-DF2": -0.66, "RPBE": 0.38}, {"member": "CH₃COCl", "note": "O* + CH₃COCl → O–CO(CH₃)* + Cl*.", "r²SCAN+rVV10": -1.17, "HSE06-D3(BJ)": -1.09, "rev-vdW-DF2": -0.93, "RPBE": 0.11, "ωB97M-V": -1.21}, {"member": "COCl₂", "note": "O* + COCl₂ → O–COCl* + Cl*. Its own record lists a doubt. ", "r²SCAN+rVV10": -0.93, "HSE06-D3(BJ)": -0.87, "rev-vdW-DF2": -0.72, "RPBE": 0.19, "ωB97M-V": -0.95}, {"member": "NbCl₅", "note": "O* + NbCl₅ → O–NbCl₄* + Cl*. The gas is bound as an adduct, by its Nb to the surface's O.", "r²SCAN+rVV10": -3.42, "HSE06-D3(BJ)": -3.7, "rev-vdW-DF2": -2.89, "RPBE": -1.1, "ωB97M-V": -3.67}, {"member": "PCl₃", "note": "O* + PCl₃ → O–PCl₂* + Cl*. The gas is bound as an adduct, by its P to the surface's O. The ligand lands beside the reacting atom.", "r²SCAN+rVV10": -1.12, "HSE06-D3(BJ)": -1.26, "rev-vdW-DF2": -0.9, "RPBE": 0.33, "ωB97M-V": -1.12}, {"member": "SOCl₂", "note": "O* + SOCl₂ → O–SOCl* + Cl*. The gas is bound as an adduct, by its S to the surface's O. The ligand lands beside the reacting atom. Its own record lists a doubt.", "r²SCAN+rVV10": -1.31, "HSE06-D3(BJ)": -1.35, "rev-vdW-DF2": -1.03, "RPBE": 0.14, "ωB97M-V": -1.26}, {"member": "SO₂Cl₂", "note": "O* + SO₂Cl₂ → O–SO₂Cl* + Cl*. The gas is bound as an adduct, by its S to the surface's O. The ligand lands beside the reacting atom. Its own record lists a doubt.", "r²SCAN+rVV10": -1.01, "HSE06-D3(BJ)": -1.09, "rev-vdW-DF2": -0.67, "RPBE": 0.68, "ωB97M-V": -0.94}], "agreement": {"margin": 0.03, "all methods but RPBE": {"on_each_member's_sign": {"agree": 7, "disagree": 0}, "on_each_pair's_order": {"agree": 16, "disagree": 2, "too_close_to_tell": 3}}, "all methods": {"on_each_member's_sign": {"agree": 1, "disagree": 6}, "on_each_pair's_order": {"agree": 14, "disagree": 4, "too_close_to_tell": 3}}, "HSE06-D3(BJ) against r²SCAN+rVV10": {"on_each_member's_sign": {"agree": 7, "disagree": 0}, "on_each_pair's_order": {"agree": 18, "disagree": 1, "too_close_to_tell": 2}, "mean_difference": -0.06, "mean_absolute_difference_as_percent_of_the_mean_size": 7.1, "mean_absolute_difference_in_changes_between_members_as_percent_of_their_mean_size": 17.8}, "rev-vdW-DF2 against r²SCAN+rVV10": {"on_each_member's_sign": {"agree": 7, "disagree": 0}, "on_each_pair's_order": {"agree": 18, "disagree": 1, "too_close_to_tell": 2}, "mean_difference": 0.287, "mean_absolute_difference_as_percent_of_the_mean_size": 20.5, "mean_absolute_difference_in_changes_between_members_as_percent_of_their_mean_size": 15.5}, "ωB97M-V against r²SCAN+rVV10": {"on_each_member's_sign": {"agree": 6, "disagree": 0}, "on_each_pair's_order": {"agree": 14, "disagree": 0, "too_close_to_tell": 1}, "mean_difference": -0.0317, "mean_absolute_difference_as_percent_of_the_mean_size": 4.8, "mean_absolute_difference_in_changes_between_members_as_percent_of_their_mean_size": 14.1}, "RPBE against r²SCAN+rVV10": {"on_each_member's_sign": {"agree": 1, "disagree": 6}, "on_each_pair's_order": {"agree": 17, "disagree": 3, "too_close_to_tell": 1}, "mean_difference": 1.51, "mean_absolute_difference_as_percent_of_the_mean_size": 107.4, "mean_absolute_difference_in_changes_between_members_as_percent_of_their_mean_size": 54.3}}}, {"quantity": "the reaction energy, in eV", "methods_and_checks": ["A model of a step in thermal atomic layer etching. Materials and reagents are varied systematically, so this pair needn't be a known or workable etch. A star marks what is bound to the surface. Each gas is the one written molecule, though some would condense or form dimers, as those of Al and Ga do strongly. Plane-wave PAW DFT on slabs in the DFT code, with no zero-point terms. A learned potential proposed the structures, r²SCAN+rVV10 converged them, and any other method is a single point on those. This sort of step hasn't been checked against measurements on surfaces. RPBE has no dispersion term, so can put a state that dispersion binds, as it does a large adsorbed molecule, far too high. The methods' agreement is therefore also counted without it. A search with twice the effort and another seed led DFT to a highest saddle or a product over 0.1 eV lower in 8 of 28 repeated cases (by up to 1.19 eV), and to another sort of outcome in 3. On bare oxides alone, it found a lower one in 4 of 7. Products in which the halogen has also taken the site of one of the surface's O weren't sought, so the series leave out the few that turned up. "], "members": [{"member": "CCl₄", "note": "O* + CCl₄ → O–CCl₃* + Cl*. It's to the lowest product that was found, and not the path's own. In that product the ligand is mainly on another metal atom than the reacting one. Its own record lists a doubt.", "r²SCAN+rVV10": -3.32, "HSE06-D3(BJ)": -3.34, "rev-vdW-DF2": -2.81, "RPBE": -1.33}, {"member": "CH₃COCl", "note": "O* + CH₃COCl → O–CO(CH₃)* + Cl*.", "r²SCAN+rVV10": -2.99, "HSE06-D3(BJ)": -3.06, "rev-vdW-DF2": -2.53, "RPBE": -1.38, "ωB97M-V": -3.14}, {"member": "COCl₂", "note": "O* + COCl₂ → O–COCl* + Cl*. It's to the lowest product that was found, and not the path's own. Its own record lists a doubt.", "r²SCAN+rVV10": -3.17, "HSE06-D3(BJ)": -3.21, "rev-vdW-DF2": -2.68, "RPBE": -1.5, "ωB97M-V": -3.31}, {"member": "NbCl₅", "note": "O* + NbCl₅ → O–NbCl₄* + Cl*. It's to the lowest product that was found, and not the path's own.", "r²SCAN+rVV10": -3.88, "HSE06-D3(BJ)": -4.2, "rev-vdW-DF2": -3.22, "RPBE": -1.1, "ωB97M-V": -4.23}, {"member": "PCl₃", "note": "O* + PCl₃ → O–PCl₂* + Cl*. It's to the lowest product that was found, and not the path's own. In that product the ligand is mainly on another metal atom than the reacting one.", "r²SCAN+rVV10": -3.03, "HSE06-D3(BJ)": -3.15, "rev-vdW-DF2": -2.56, "RPBE": -1.06, "ωB97M-V": -3.2}, {"member": "SOCl₂", "note": "O* + SOCl₂ → O–SOCl* + Cl*. The ligand lands beside the reacting atom. Its own record lists a doubt.", "r²SCAN+rVV10": -3.23, "HSE06-D3(BJ)": -3.3, "rev-vdW-DF2": -2.66, "RPBE": -1.16, "ωB97M-V": -3.48}, {"member": "SO₂Cl₂", "note": "O* + SO₂Cl₂ → O–SO₂Cl* + Cl*. It's to the lowest product that was found, and not the path's own. In that product the ligand is mainly on another metal atom than the reacting one. Its own record lists a doubt.", "r²SCAN+rVV10": -3.42, "HSE06-D3(BJ)": -3.55, "rev-vdW-DF2": -2.82, "RPBE": -1.35, "ωB97M-V": -3.66}], "agreement": {"margin": 0.03, "all methods but RPBE": {"on_each_member's_sign": {"agree": 7, "disagree": 0}, "on_each_pair's_order": {"agree": 18, "disagree": 0, "too_close_to_tell": 3}}, "all methods": {"on_each_member's_sign": {"agree": 7, "disagree": 0}, "on_each_pair's_order": {"agree": 8, "disagree": 11, "too_close_to_tell": 2}}, "HSE06-D3(BJ) against r²SCAN+rVV10": {"on_each_member's_sign": {"agree": 7, "disagree": 0}, "on_each_pair's_order": {"agree": 21, "disagree": 0}, "mean_difference": -0.11, "mean_absolute_difference_as_percent_of_the_mean_size": 3.3, "mean_absolute_difference_in_changes_between_members_as_percent_of_their_mean_size": 31.4}, "rev-vdW-DF2 against r²SCAN+rVV10": {"on_each_member's_sign": {"agree": 7, "disagree": 0}, "on_each_pair's_order": {"agree": 18, "disagree": 0, "too_close_to_tell": 3}, "mean_difference": 0.537, "mean_absolute_difference_as_percent_of_the_mean_size": 16.3, "mean_absolute_difference_in_changes_between_members_as_percent_of_their_mean_size": 26.1}, "ωB97M-V against r²SCAN+rVV10": {"on_each_member's_sign": {"agree": 6, "disagree": 0}, "on_each_pair's_order": {"agree": 15, "disagree": 0}, "mean_difference": -0.217, "mean_absolute_difference_as_percent_of_the_mean_size": 6.6, "mean_absolute_difference_in_changes_between_members_as_percent_of_their_mean_size": 25.0}, "RPBE against r²SCAN+rVV10": {"on_each_member's_sign": {"agree": 7, "disagree": 0}, "on_each_pair's_order": {"agree": 8, "disagree": 11, "too_close_to_tell": 2}, "mean_difference": 2.02, "mean_absolute_difference_as_percent_of_the_mean_size": 61.5, "mean_absolute_difference_in_changes_between_members_as_percent_of_their_mean_size": 122.5}}}]}